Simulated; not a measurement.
{"formula": "Y3Cu4P4O2", "space_group": "I4/mmm", "property": "Bader charges", "method": {"name": "r²SCAN, with Bader's analysis of the density", "program": "our DFT code", "known_error": "In our tests on over 100 crystals, our DFT code's and VASP's mean charges of an element differed by 0.01 e in the median, and by about 0.3 e at most, in perchlorates, where our DFT code's match a calculation with all the electrons."}, "notes": ["Sites are numbered by element in the order of the structure's list, and are given only where an element's atoms differ by 0.05 e or more.", "A Bader charge is not an oxidation state: in a salt it's usually smaller, and in an alloy it also counts how the atoms share the space.", "Our own script averages the atoms' charges, and gives any maximum of the density on a bond between two like atoms of a non-metal or metalloid to those atoms.", "Electrons between the atoms, as in an electride, count as an atom's unless the density has a maximum there."], "values": {"mean_charges_e": {"Y": 2.02, "Cu": 0.18, "P": -0.99, "O": -1.41}, "charges_of_unlike_sites_e": {"Y1": 1.75, "Y2": 2.15, "P1": -1.04, "P2": -0.94}, "mean_basin_volumes_Å3": {"Y": 13.7, "Cu": 12.4, "P": 20.4, "O": 12.7}}, "structure": {"cell": {"a": 3.872, "c": 26.388}, "sites": [["Y", "2a", 0, 0, 0], ["Y", "4e", 0, 0, 0.292], ["Cu", "8g", 0, 0.5, 0.095], ["P", "4e", 0, 0, 0.144], ["P", "4e", 0, 0, 0.4578], ["O", "4d", 0, 0.5, 0.25]], "relaxed_in": "r²SCAN", "starting_structure": "a guess, made by putting other elements into another crystal's structure, and relaxing or resizing it with learned potentials"}, "ground_state": {"method": "r²SCAN", "program": "our DFT code", "energy_above_hull_meV_per_atom": 18, "magnetic_order": "none"}, "run_times": {"this_property": ["Our DFT code, r²SCAN single point with Bader charges (13 atoms, 484 k-points): 38 s on 4 vCPUs (AMD EPYC)."]}}